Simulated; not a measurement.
{"material": "Ibam SiS₂(100) on Pn-3m SiC₂N₄(111)", "family": "junctions of semiconductors and insulators", "design": {"substrate": "SiC2N4", "film": "SiS2", "fit": 1}, "method": "One abrupt interface between two stoichiometric slabs in vacuum, at 0 K, with the film strained to the substrate. Indices are on the axes of each space group's standard setting. Each crystal was relaxed beforehand in r²SCAN+rVV10 in VASP. The learned potential PET-MAD ranked its faces and endings, and with D3 chose the arrangement, and but for magnetic metals and some other magnets set the film's thinning and inner displacements and each slab's far face, which DFT holds as they are. r²SCAN+rVV10 in our DFT code (PAW, 480 eV, dipole correction) relaxed up to 6 Å on each side of the interface, and the same atoms of each slab alone, for up to three pairs of endings. The values are those of the pair with the highest work of separation less the cost of its two cuts, which is the potential's less what the bare slabs gain in DFT. That pair's bare substrate is then looked up in a table, made once beforehand, of the slabs that this library's calculations relaxed for the same cut of that face. The lowest in the same cell and on the same k-mesh is taken, unless one on another mesh, or in a smaller cell that tiles this one, is clearly lower. Any with more paired anions is passed over. The table's slab is run as it stands, in this cell and on this k-mesh, and here it's 0.49 J/m² lower than the search's own. So the work of separation, the substrate's bare levels and the dipole are that slab's. The bare film is the search's own, and may not be its lowest. The film is then joined to that slab again, as it is wherever under 0.5 J/m² of work is left. On that build the new cell ends 0.16 J/m² above the first, so the first is reported, with none of its values from that build. The field that carries the joined cell's band edges to the interface is still fitted with the search's own slab. Band edges are those of the unstrained bulk crystals in HSE06, plus any spin–orbit shift, lined up by the atoms' potentials in each slab's middle, and followed to the interface along any field there.", "check_against_measurements": {"summary": "The valence offsets were compared with published measurements on 103 pairs, whatever face was measured, and the conduction offsets on 40, many of them derived from measured gaps. They were 0.91 and 0.93 eV off (root mean square). Half of the valence offsets were within 0.38 eV, but 19 missed by over 1 eV, and the worst by 3.9 eV. Sorted afterwards, those with a face that is said to be made neutral by a partly filled plane, or with a warning of a field, did no better than predicting no change, and those with a gap of over 6 eV were about 1.2 eV off. The work and the dipole are unchecked. About a fifth of the library was added after this comparison: most of its magnets, ordered alloys and semimetals, every crystal of over 24 atoms, and those with Pr, Nd or a noble gas.", "properties": {"valence offset": {"bar": "missed, with a mean error in a change of 0.92 eV, against a bar of 0.35 and 1.76 for predicting no change", "least_change_taken_as_resolved": "0.95 eV"}, "conduction offset": {"bar": "missed, with a mean error in a change of 0.70 eV, against a bar of 0.35 and 1.42 for predicting no change", "least_change_taken_as_resolved": "0.95 eV"}}}, "known_limit": "Our DFT code often warns that a k-mesh, which is shifted off Γ, lacks the crystal's symmetry. For 107 bulk crystals with that warning, the HSE06 gaps were within 0.1 eV of VASP's. Its effect on the slabs is untested.", "warnings": ["Nothing tests how far the two crystals would react in time, or whether this interface could be grown. Other faces, endings or oxygen contents can give very different values."], "caution": "Some of these results are doubtful; see the notes after them.", "substrate": {"formula": "SiC2N4", "space_group": "Pn-3m", "lattice_lengths_A": [6.639, 6.639, 6.639], "face": "(111)", "cells_in_the_ending": 1, "outer_planes_before_relaxing": "SiN, N₃ at 0.8 Å, C₄ at 1.2 Å, N₃ at 1.6 Å", "on_the_relaxed_bare_face": "each element's outermost atom lies at a depth of 0.0 Å for N, 0.4 Å for C and 0.8 Å for Si", "hse06_gap_eV": 5.56, "r2scan_rvv10_gap_without_spin_orbit_coupling_eV": 4.79, "spin_orbit_coupling_included": false, "bare_ionisation_energy_eV": null, "bare_electron_affinity_eV": null}, "film": {"formula": "SiS2", "space_group": "Ibam", "lattice_lengths_A": [5.58, 9.494, 5.525], "face": "(100)", "cells_in_the_ending": 1, "outer_planes_before_relaxing": "S₂, Si₂ at 1.2 Å, S₂ at 2.3 Å, S₂ at 2.8 Å", "on_the_relaxed_bare_face": "each element's outermost atom lies at a depth of 0.0 Å for S and 1.2 Å for Si", "note": "The lattice lengths are the unstrained crystal's, and the bare levels the strained film's.", "hse06_gap_eV": 3.87, "r2scan_rvv10_gap_without_spin_orbit_coupling_eV": 3.13, "spin_orbit_coupling_included": false, "bare_ionisation_energy_eV": 6.83, "bare_electron_affinity_eV": 2.96}, "fit": "3 cells of SiS₂(100) on 2 of SiC₂N₄(111), with [010] along [10-1], in 152.7 Å² and 266 atoms; the film is strained by −1.1% and −1.9% in the plane and +0.8% along its normal", "values": {"valence_offset_eV": 0.61, "conduction_offset_eV": -1.09, "work_of_separation_J_per_m2": 0.24, "shortest_distance_across_A": 1.71, "interface_dipole_eV": null, "alignment": "straddling (type I), with the lower conduction edge in SiS₂ and the higher valence edge in SiS₂"}, "standard_errors": {}, "definitions": {"valence_offset_eV": "The film's valence edge less the substrate's.", "conduction_offset_eV": "The film's conduction edge less the substrate's.", "work_of_separation_J_per_m2": "The energy to part the interface into two relaxed slabs, with the film still strained.", "shortest_distance_across_A": "The shortest distance between an atom of the substrate and one of the film.", "interface_dipole_eV": "How far joining raises the film's levels against the substrate's, from where a common vacuum level puts them."}, "search": ["the learned potential PET-MAD, with D3's dispersion, relaxed 32 placings, and has a work of separation of 0.76 J/m² for this one, against its own bare slabs", "SiC₂N₄ ends, before relaxing and in one cell of its face, in SiN, N₃ at 0.8 Å, C₄ at 1.2 Å, N₃ at 1.6 Å", "SiS₂ ends, before relaxing and in one cell of its face, in S₂, Si₂ at 1.2 Å, S₂ at 2.3 Å, S₂ at 2.8 Å"], "other_endings": [], "bonding": "shortest distance across 1.71 Å (Si–N, the film's atom first); contacts within 1.17 times their covalent radii and 0.7 Å of both atoms' shortest: Si–N 1.3 per nm² at 1.71 Å, S–Si 1.3 per nm² at 2.15 Å", "structure": {"cell_A": [[9.39, 0.0, 0.0], [0.0, 16.263, 0.0], [0.0, 0.0, 51.2]], "symbols": "N Si N N N C C C C N N N Si N N Si N N N C C C C N N N Si N N Si N N N C C C C N N N Si N N Si N N N C C C C N N N Si N N Si N N N C C C C N N N Si N N Si N N N C C C C N N N Si N N Si N N N C C C C N N N Si N N Si N N N C C C C N N N Si N N Si N N N C C C C N N N Si N N Si N N N C C C C N N N Si N S S Si Si S S S S Si Si S S S S Si Si S S S S Si Si S S S S Si Si S S S S Si Si S S S S Si Si S S S S Si Si S S S S Si Si S S S S Si Si S S S S Si Si S S S S Si Si S S S S Si Si S S S S Si Si S S S S Si Si S S S S Si Si S S S S Si Si S S S S Si Si S S S S Si Si S S S S Si Si S S S S Si Si S S", "substrate_atoms": 140, "positions_from_the_learned_potential_A": [[8.86, 0.62, 6.5], [9.23, 5.29, 7.91], [1.47, 5.18, 7.88], [8.31, 3.93, 7.69], [8.51, 6.76, 7.91], [9.13, 0.3, 7.62], [2.37, 4.34, 7.98], [7.15, 3.52, 7.78], [4.11, 16.1, 8.02], [3.31, 3.6, 8.03], [6.02, 3.11, 7.82], [4.3, 0.99, 8.13], [4.57, 2.59, 8.59], [0.05, 16.21, 8.79], [4.73, 2.71, 10.23], [0.0, 16.26, 10.42], [6.06, 7.33, 11.06], [3.33, 7.34, 11.06], [0.01, 1.57, 11.09], [4.69, 2.71, 11.45], [7.04, 6.78, 11.45], [2.35, 6.78, 11.45], [0.0, 2.71, 11.45], [8.02, 6.21, 11.85], [1.37, 6.21, 11.85], [9.39, 3.84, 11.85], [0.0, 5.42, 12.4], [4.69, 2.71, 12.65], [0.0, 5.42, 14.08], [4.69, 2.71, 14.32], [6.06, 1.92, 14.88], [3.33, 1.92, 14.88], [4.69, 4.29, 14.88], [0.0, 5.42, 15.28], [7.04, 1.36, 15.28], [2.35, 1.36, 15.28], [4.69, 5.42, 15.28], [8.02, 0.79, 15.68], [1.37, 0.79, 15.68], [4.69, 6.55, 15.68], [0.0, 0.0, 16.24], [0.0, 5.42, 16.48], [0.0, 0.0, 17.91], [0.0, 5.42, 18.15], [1.37, 4.63, 18.71], [8.02, 4.63, 18.71], [0.0, 7.0, 18.71], [0.0, 0.0, 19.11], [2.35, 4.07, 19.11], [7.04, 4.07, 19.11], [4.69, -0.0, 19.11], [3.3, 3.51, 19.61], [6.04, 3.49, 19.46], [4.68, 1.12, 19.56], [4.7, 2.71, 20.07], [0.15, 0.06, 20.31], [4.86, 2.77, 21.78], [9.29, 15.54, 21.78], [6.17, 6.48, 21.62], [3.45, 6.42, 22.19], [9.12, 0.57, 22.89], [5.58, 2.83, 22.74], [7.17, 5.93, 22.01], [2.44, 5.88, 22.58], [9.28, 1.77, 22.84], [8.19, 5.37, 22.3], [1.46, 5.31, 22.99], [0.08, 2.96, 22.82], [9.35, 4.59, 23.24], [6.29, 2.93, 23.73], [4.16, 8.75, 6.5], [4.53, 13.42, 7.91], [6.17, 13.31, 7.88], [3.61, 12.06, 7.69], [3.82, 14.9, 7.91], [4.44, 8.43, 7.62], [7.07, 12.47, 7.98], [2.46, 11.65, 7.78], [8.81, 7.96, 8.02], [8.0, 11.73, 8.03], [1.32, 11.24, 7.82], [9.0, 9.12, 8.13], [9.27, 10.72, 8.59], [4.75, 8.08, 8.79], [0.03, 10.84, 10.23], [4.7, 8.13, 10.42], [1.37, 15.46, 11.06], [8.03, 15.47, 11.06], [4.7, 9.7, 11.09], [0.0, 10.84, 11.45], [2.35, 14.91, 11.45], [7.04, 14.91, 11.45], [4.69, 10.84, 11.45], [3.33, 14.34, 11.85], [6.06, 14.34, 11.85], [4.69, 11.98, 11.85], [4.69, 13.55, 12.4], [0.0, 10.84, 12.65], [4.69, 13.55, 14.08], [0.0, 10.84, 14.32], [1.37, 10.05, 14.88], [8.02, 10.05, 14.88], [0.0, 12.42, 14.88], [4.69, 13.55, 15.28], [2.35, 9.49, 15.28], [7.04, 9.49, 15.28], [0.0, 13.55, 15.28], [3.33, 8.92, 15.68], [6.06, 8.92, 15.68], [0.0, 14.69, 15.68], [4.69, 8.13, 16.24], [4.69, 13.55, 16.48], [4.69, 8.13, 17.91], [4.69, 13.55, 18.15], [6.06, 12.76, 18.71], [3.33, 12.76, 18.71], [4.69, 15.13, 18.71], [4.69, 8.13, 19.11], [7.04, 12.2, 19.11], [2.35, 12.2, 19.11], [0.0, 8.13, 19.11], [8.04, 11.63, 19.45], [1.4, 11.63, 19.6], [0.01, 9.25, 19.56], [9.38, 10.85, 20.07], [4.54, 8.19, 20.3], [9.21, 10.9, 21.78], [4.76, 7.41, 21.78], [1.2, 14.55, 22.21], [7.88, 14.62, 21.6], [4.91, 8.69, 22.9], [8.48, 10.95, 22.73], [2.22, 14.02, 22.59], [6.89, 14.06, 22.0], [4.73, 9.89, 22.84], [3.21, 13.47, 22.98], [5.87, 13.48, 22.3], [4.56, 11.08, 22.83], [4.7, 12.72, 23.23], [7.75, 11.05, 23.71], [5.87, 8.91, 44.7], [8.16, 6.2, 44.68], [7.01, 7.56, 43.52], [7.01, 10.27, 43.52], [8.15, 8.91, 42.35], [5.85, 6.2, 42.36], [1.2, 6.19, 41.81], [3.45, 8.9, 41.8], [2.32, 10.26, 40.62], [2.32, 7.55, 40.62], [3.45, 6.19, 39.44], [1.18, 8.9, 39.45], [5.88, 8.9, 38.99], [8.14, 6.18, 38.99], [7.02, 7.54, 37.81], [7.02, 10.25, 37.81], [8.15, 8.89, 36.63], [5.88, 6.18, 36.63], [1.19, 6.19, 36.18], [3.45, 8.9, 36.18], [2.32, 10.25, 35.0], [2.32, 7.54, 35.0], [3.45, 6.18, 33.82], [1.19, 8.9, 33.82], [5.88, 8.9, 33.37], [8.14, 6.18, 33.37], [7.02, 7.54, 32.19], [7.02, 10.25, 32.19], [8.15, 8.89, 31.01], [5.88, 6.18, 31.01], [1.13, 6.18, 30.47], [3.45, 8.86, 30.5], [2.33, 10.25, 29.35], [2.28, 7.53, 29.32], [3.4, 6.18, 28.11], [1.17, 8.92, 28.16], [5.8, 9.54, 25.98], [7.28, 6.53, 27.63], [6.9, 7.75, 25.92], [7.68, 10.27, 25.24], [8.76, 8.46, 25.12], [5.05, 12.83, 25.36], [5.87, 14.33, 44.7], [8.16, 11.62, 44.68], [7.01, 12.98, 43.52], [7.01, 15.69, 43.52], [8.15, 14.33, 42.35], [5.85, 11.62, 42.36], [1.2, 11.61, 41.81], [3.45, 14.33, 41.8], [2.32, 15.68, 40.62], [2.32, 12.97, 40.62], [3.45, 11.61, 39.44], [1.18, 14.32, 39.45], [5.88, 14.32, 38.99], [8.14, 11.61, 38.99], [7.02, 12.96, 37.81], [7.02, 15.67, 37.81], [8.15, 14.32, 36.63], [5.88, 11.61, 36.63], [1.19, 11.61, 36.18], [3.45, 14.32, 36.18], [2.32, 15.67, 35.0], [2.32, 12.96, 35.0], [3.45, 11.61, 33.82], [1.19, 14.32, 33.82], [5.88, 14.32, 33.37], [8.14, 11.61, 33.37], [7.02, 12.96, 32.19], [7.02, 15.67, 32.19], [8.15, 14.32, 31.01], [5.88, 11.61, 31.01], [1.18, 11.64, 30.47], [3.51, 14.32, 30.46], [2.36, 15.66, 29.3], [2.37, 12.96, 29.29], [3.5, 11.57, 28.17], [1.27, 14.31, 28.08], [6.76, 14.66, 27.63], [8.29, 11.65, 26.74], [7.05, 13.24, 26.04], [7.15, 15.88, 25.92], [8.18, 14.46, 24.74], [5.28, 0.35, 25.14], [5.87, 3.49, 44.7], [8.16, 0.78, 44.68], [7.01, 2.14, 43.52], [7.01, 4.85, 43.52], [8.15, 3.49, 42.35], [5.85, 0.78, 42.36], [1.2, 0.77, 41.81], [3.45, 3.48, 41.8], [2.32, 4.84, 40.62], [2.32, 2.13, 40.62], [3.45, 0.77, 39.44], [1.18, 3.48, 39.45], [5.88, 3.47, 38.99], [8.14, 0.76, 38.99], [7.02, 2.12, 37.81], [7.02, 4.83, 37.81], [8.15, 3.47, 36.63], [5.88, 0.76, 36.63], [1.19, 0.76, 36.18], [3.45, 3.47, 36.18], [2.32, 4.83, 35.0], [2.32, 2.12, 35.0], [3.45, 0.76, 33.82], [1.19, 3.47, 33.82], [5.88, 3.47, 33.37], [8.14, 0.76, 33.37], [7.02, 2.12, 32.19], [7.02, 4.83, 32.19], [8.15, 3.47, 31.01], [5.88, 0.76, 31.01], [1.17, 0.72, 30.47], [3.45, 3.49, 30.5], [2.28, 4.82, 29.31], [2.31, 2.11, 29.35], [3.48, 0.8, 28.17], [1.15, 3.44, 28.17], [5.75, 3.52, 26.76], [8.25, 1.42, 25.99], [6.37, 2.15, 25.25], [6.99, 5.1, 26.07], [9.0, 4.71, 25.36], [5.85, 6.32, 24.75]], "relaxed_positions_A": [[8.86, 0.62, 6.5], [9.23, 5.29, 7.91], [1.47, 5.18, 7.88], [8.31, 3.93, 7.69], [8.51, 6.76, 7.91], [9.13, 0.3, 7.62], [2.37, 4.34, 7.98], [7.15, 3.52, 7.78], [4.11, 16.1, 8.02], [3.31, 3.6, 8.03], [6.02, 3.11, 7.82], [4.3, 0.99, 8.13], [4.57, 2.59, 8.59], [0.05, 16.21, 8.79], [4.73, 2.71, 10.23], [0.0, 16.26, 10.42], [6.06, 7.33, 11.06], [3.33, 7.34, 11.06], [0.01, 1.57, 11.09], [4.69, 2.71, 11.45], [7.04, 6.78, 11.45], [2.35, 6.78, 11.45], [0.0, 2.71, 11.45], [8.02, 6.21, 11.85], [1.37, 6.21, 11.85], [9.39, 3.84, 11.85], [0.0, 5.42, 12.4], [4.69, 2.71, 12.65], [0.0, 5.42, 14.08], [4.69, 2.71, 14.32], [6.06, 1.92, 14.88], [3.33, 1.92, 14.88], [4.69, 4.29, 14.88], [0.0, 5.42, 15.28], [7.04, 1.36, 15.28], [2.35, 1.36, 15.28], [4.69, 5.42, 15.28], [8.02, 0.79, 15.68], [1.37, 0.79, 15.68], [4.69, 6.55, 15.68], [0.0, 0.0, 16.24], [0.0, 5.42, 16.48], [0.0, 0.0, 17.91], [0.0, 5.42, 18.15], [1.37, 4.63, 18.71], [8.02, 4.63, 18.71], [0.0, 7.0, 18.71], [0.0, 0.0, 19.11], [2.35, 4.07, 19.11], [7.04, 4.07, 19.11], [4.69, 0.0, 19.11], [3.3, 3.5, 19.58], [6.04, 3.49, 19.44], [4.67, 1.12, 19.55], [4.7, 2.72, 20.08], [0.15, 0.04, 20.31], [4.87, 2.78, 21.78], [9.32, 15.53, 21.79], [6.11, 6.42, 21.62], [3.4, 6.45, 22.19], [9.13, 0.55, 22.89], [5.59, 2.83, 22.74], [7.12, 5.89, 22.02], [2.4, 5.89, 22.58], [9.28, 1.75, 22.85], [8.15, 5.33, 22.3], [1.42, 5.3, 22.97], [0.04, 2.95, 22.84], [9.31, 4.58, 23.26], [6.29, 2.93, 23.74], [4.16, 8.75, 6.5], [4.53, 13.42, 7.91], [6.17, 13.31, 7.88], [3.61, 12.06, 7.69], [3.82, 14.9, 7.91], [4.44, 8.43, 7.62], [7.07, 12.47, 7.98], [2.46, 11.65, 7.78], [8.81, 7.96, 8.02], [8.0, 11.73, 8.03], [1.32, 11.24, 7.82], [9.0, 9.12, 8.13], [9.27, 10.72, 8.59], [4.75, 8.08, 8.79], [0.03, 10.84, 10.23], [4.7, 8.13, 10.42], [1.37, 15.46, 11.06], [8.03, 15.47, 11.06], [4.7, 9.7, 11.09], [0.0, 10.84, 11.45], [2.35, 14.91, 11.45], [7.04, 14.91, 11.45], [4.69, 10.84, 11.45], [3.33, 14.34, 11.85], [6.06, 14.34, 11.85], [4.69, 11.98, 11.85], [4.69, 13.55, 12.4], [0.0, 10.84, 12.65], [4.69, 13.55, 14.08], [0.0, 10.84, 14.32], [1.37, 10.05, 14.88], [8.02, 10.05, 14.88], [0.0, 12.42, 14.88], [4.69, 13.55, 15.28], [2.35, 9.49, 15.28], [7.04, 9.49, 15.28], [0.0, 13.55, 15.28], [3.33, 8.92, 15.68], [6.06, 8.92, 15.68], [0.0, 14.69, 15.68], [4.69, 8.13, 16.24], [4.69, 13.55, 16.48], [4.69, 8.13, 17.91], [4.69, 13.55, 18.15], [6.06, 12.76, 18.71], [3.33, 12.76, 18.71], [4.69, 15.13, 18.71], [4.69, 8.13, 19.11], [7.04, 12.2, 19.11], [2.35, 12.2, 19.11], [0.0, 8.13, 19.11], [8.04, 11.62, 19.44], [1.39, 11.63, 19.58], [0.02, 9.25, 19.55], [9.38, 10.85, 20.08], [4.54, 8.17, 20.31], [9.21, 10.91, 21.78], [4.74, 7.4, 21.79], [1.26, 14.57, 22.21], [7.94, 14.56, 21.61], [4.92, 8.68, 22.89], [8.48, 10.96, 22.74], [2.26, 14.02, 22.58], [6.94, 14.02, 22.01], [4.77, 9.88, 22.85], [3.24, 13.43, 22.96], [5.91, 13.46, 22.3], [4.62, 11.08, 22.83], [4.74, 12.71, 23.25], [7.77, 11.05, 23.72], [5.87, 8.86, 44.67], [8.16, 6.15, 44.66], [7.01, 7.51, 43.49], [7.01, 10.22, 43.49], [8.16, 8.86, 42.32], [5.86, 6.15, 42.34], [1.2, 6.15, 41.78], [3.46, 8.86, 41.78], [2.32, 10.21, 40.6], [2.33, 7.5, 40.6], [3.46, 6.15, 39.41], [1.19, 8.86, 39.42], [5.89, 8.85, 38.97], [8.15, 6.14, 38.97], [7.02, 7.49, 37.79], [7.02, 10.2, 37.79], [8.15, 8.85, 36.61], [5.89, 6.14, 36.61], [1.2, 6.14, 36.16], [3.46, 8.85, 36.16], [2.33, 10.2, 34.98], [2.33, 7.49, 34.98], [3.46, 6.14, 33.8], [1.19, 8.85, 33.8], [5.89, 8.85, 33.34], [8.15, 6.14, 33.34], [7.02, 7.49, 32.16], [7.02, 10.2, 32.16], [8.15, 8.85, 30.98], [5.89, 6.14, 30.99], [1.14, 6.16, 30.48], [3.46, 8.85, 30.5], [2.32, 10.23, 29.35], [2.29, 7.52, 29.32], [3.41, 6.17, 28.11], [1.16, 8.9, 28.17], [5.8, 9.55, 25.97], [7.27, 6.56, 27.65], [6.91, 7.76, 25.91], [7.68, 10.28, 25.25], [8.78, 8.48, 25.15], [5.06, 12.85, 25.38], [5.87, 14.29, 44.67], [8.16, 11.58, 44.66], [7.01, 12.93, 43.49], [7.01, 15.64, 43.49], [8.16, 14.29, 42.32], [5.86, 11.57, 42.34], [1.2, 11.57, 41.78], [3.46, 14.28, 41.78], [2.32, 15.63, 40.6], [2.33, 12.92, 40.6], [3.46, 11.57, 39.41], [1.19, 14.28, 39.42], [5.89, 14.27, 38.97], [8.15, 11.56, 38.97], [7.02, 12.91, 37.79], [7.02, 15.62, 37.79], [8.15, 14.27, 36.61], [5.89, 11.56, 36.61], [1.2, 11.56, 36.16], [3.46, 14.27, 36.16], [2.33, 15.62, 34.98], [2.33, 12.91, 34.98], [3.46, 11.56, 33.8], [1.19, 14.27, 33.8], [5.89, 14.27, 33.34], [8.15, 11.56, 33.34], [7.02, 12.91, 32.16], [7.02, 15.62, 32.16], [8.15, 14.27, 30.98], [5.89, 11.56, 30.99], [1.17, 11.61, 30.48], [3.51, 14.28, 30.48], [2.36, 15.65, 29.32], [2.35, 12.94, 29.3], [3.48, 11.55, 28.16], [1.25, 14.3, 28.1], [6.79, 14.68, 27.65], [8.29, 11.65, 26.76], [7.06, 13.24, 26.08], [7.15, 15.89, 25.92], [8.16, 14.45, 24.73], [5.28, 0.35, 25.16], [5.87, 3.44, 44.67], [8.16, 0.73, 44.66], [7.01, 2.09, 43.49], [7.01, 4.8, 43.49], [8.16, 3.44, 42.32], [5.86, 0.73, 42.34], [1.2, 0.72, 41.78], [3.46, 3.44, 41.78], [2.32, 4.79, 40.6], [2.33, 2.08, 40.6], [3.46, 0.72, 39.41], [1.19, 3.43, 39.42], [5.89, 3.43, 38.97], [8.15, 0.72, 38.97], [7.02, 2.07, 37.79], [7.02, 4.78, 37.79], [8.15, 3.43, 36.61], [5.89, 0.72, 36.61], [1.2, 0.72, 36.16], [3.46, 3.43, 36.16], [2.33, 4.78, 34.98], [2.33, 2.07, 34.98], [3.46, 0.72, 33.8], [1.19, 3.43, 33.8], [5.89, 3.43, 33.34], [8.15, 0.72, 33.34], [7.02, 2.07, 32.16], [7.02, 4.78, 32.16], [8.15, 3.43, 30.98], [5.89, 0.72, 30.99], [1.19, 0.71, 30.5], [3.48, 3.48, 30.49], [2.3, 4.81, 29.31], [2.33, 2.1, 29.35], [3.5, 0.77, 28.18], [1.17, 3.42, 28.17], [5.77, 3.52, 26.78], [8.26, 1.41, 25.98], [6.38, 2.15, 25.26], [6.99, 5.12, 26.09], [9.0, 4.72, 25.38], [5.89, 6.31, 24.74]], "largest_force_eV_per_A": 0.02}, "notes_on_the_results": {"warnings": ["Alone, the slab of SiC₂N₄ has states deep in its gap, as a face that isn't fully reconstructed does. Its bare levels, the dipole and the work may therefore be far from a real surface's, and so may the line-up where the crystals hardly bond.", "The joined cell has rearranged, moving an atom of N in SiC₂N₄ by 1.7 Å and an atom of S in SiS₂ by 1.9 Å, and another search could end elsewhere.", "The crystals have begun to react or mix, and the values include that. These atoms have lost at least half of their shortest bonds to their own crystal, and are bonded to the other: 2 S of SiS₂ (from Si to Si).", "Alone, the slab of SiC₂N₄ has rearranged, moving an atom of N by 3.1 Å. Its bare levels are that slab's, and the work is measured against it.", "The comparison with measurements had each search's own bare slabs and joined cell, so it doesn't test a work that is found this way."], "why_null": "Values of bare_ionisation_energy_eV, bare_electron_affinity_eV and interface_dipole_eV that aren't known to be sound are left out."}, "run_times": ["structure search with the learned potential PET-MAD and D3 (266 atoms): 1,316 s on 16 vCPUs (AMD EPYC).", "r²SCAN+rVV10 potentials and edges of a bulk crystal in our DFT code, 2 runs (6 to 14 atoms): 4 to 5 s each on 16 vCPUs (AMD EPYC).", "HSE06 band edges of a bulk crystal in our DFT code, 2 runs (6 to 14 atoms): 7 s each on 16 vCPUs (AMD EPYC).", "r²SCAN+rVV10 relaxation of a slab in our DFT code, 3 runs (126 to 266 atoms): 126 to 914 s each on 16 vCPUs (AMD EPYC).", "r²SCAN+rVV10 single point of a slab in our DFT code, 3 runs (126 to 266 atoms): 38 to 204 s each on 16 vCPUs (AMD EPYC, Intel Xeon).", "r²SCAN+rVV10 single point of the table's slab in our DFT code (140 atoms): 134 s on 16 vCPUs (Intel Xeon).", "r²SCAN+rVV10 single point of a slab in our DFT code, 2 runs (266 atoms): 99 to 289 s each on 16 vCPUs (AMD EPYC, Intel Xeon).", "r²SCAN+rVV10 single point of a slab in our DFT code, 2 runs (126 to 140 atoms): 149 to 156 s each on 8 vCPUs (Intel Xeon).", "potentials and band edges of a bulk crystal in our DFT code, in r²SCAN+rVV10, 2 runs (6 to 14 atoms): 5 s each on 16 vCPUs (AMD EPYC).", "search of a film's placings with the learned potential PET-MAD and D3 (266 atoms): 162 s on 16 vCPUs (Intel Xeon).", "r²SCAN+rVV10 relaxation of a slab in our DFT code (266 atoms): 981 s on 32 vCPUs (Intel Xeon).", "HSE06 band edges of SiC₂N₄, at listed points and over the zone, in our DFT code (14 atoms): 13 s on 16 vCPUs (AMD EPYC).", "HSE06 band edges of SiS₂, at listed points and over the zone, in our DFT code (6 atoms): 10 s on 16 vCPUs (Intel Xeon)."]}